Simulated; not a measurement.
{"material": "I-4 Cu₂ZnGeTe₄(001) on P6₃mc InN(11-20)", "family": "junctions of semiconductors and insulators", "design": {"substrate": "InN", "film": "Cu2ZnGeTe4", "fit": 1}, "method": "One abrupt interface between two stoichiometric slabs in vacuum, at 0 K, with the film strained to the substrate. Indices are on the axes of each space group's standard setting. Each crystal was relaxed beforehand in r²SCAN+rVV10 in VASP. The learned potential PET-MAD ranked its faces and endings, and with D3 chose the arrangement, and but for magnetic metals and some other magnets set the film's thinning and inner displacements and each slab's far face, which DFT holds as they are. r²SCAN+rVV10 in our DFT code (PAW, 480 eV, dipole correction) relaxed up to 6 Å on each side of the interface, and the same atoms of each slab alone, for up to three pairs of endings. The values are those of the pair with the highest work of separation less the cost of its two cuts, which is the potential's less what the bare slabs gain in DFT. Band edges are those of the unstrained bulk crystals in HSE06, plus any spin–orbit shift, lined up by the atoms' potentials in each slab's middle, and followed to the interface along any field there. The spin–orbit shifts of InN and Cu₂ZnGeTe₄ are HSE06's own, on that build. They're how far the whole zone's edges move, against the mean potential, when the coupling is turned on. A bare slab's levels follow its field only until a band edge reaches the Fermi level, but the dipole follows it all the way, as the joined cell's levels do.", "check_against_measurements": {"summary": "The valence offsets were compared with published measurements on 103 pairs, whatever face was measured, and the conduction offsets on 40, many of them derived from measured gaps. They were 0.91 and 0.93 eV off (root mean square). Half of the valence offsets were within 0.38 eV, but 19 missed by over 1 eV, and the worst by 3.9 eV. Sorted afterwards, those with a face that is said to be made neutral by a partly filled plane, or with a warning of a field, did no better than predicting no change, and those with a gap of over 6 eV were about 1.2 eV off. The work and the dipole are unchecked. About a fifth of the library was added after this comparison: most of its magnets, ordered alloys and semimetals, every crystal of over 24 atoms, and those with Pr, Nd or a noble gas.", "properties": {"valence offset": {"bar": "missed, with a mean error in a change of 0.92 eV, against a bar of 0.35 and 1.76 for predicting no change", "least_change_taken_as_resolved": "0.95 eV"}, "conduction offset": {"bar": "missed, with a mean error in a change of 0.70 eV, against a bar of 0.35 and 1.42 for predicting no change", "least_change_taken_as_resolved": "0.95 eV"}}}, "known_limit": "Our DFT code often warns that a k-mesh, which is shifted off Γ, lacks the crystal's symmetry. For 107 bulk crystals with that warning, the HSE06 gaps were within 0.1 eV of VASP's. Its effect on the slabs is untested.", "warnings": ["Nothing tests how far the two crystals would react in time, or whether this interface could be grown. Other faces, endings or oxygen contents can give very different values."], "caution": "Some of these results are doubtful; see the notes after them.", "substrate": {"formula": "InN", "space_group": "P6_3mc", "lattice_lengths_A": [3.54, 3.54, 5.723], "face": "(11-20)", "cells_in_the_ending": 1, "outer_planes_before_relaxing": "In₂N₂, In₂N₂ at 1.8 Å", "on_the_relaxed_bare_face": "each element's outermost atom lies at a depth of 0.0 Å for N and 0.2 Å for In", "hse06_gap_eV": 0.68, "r2scan_rvv10_gap_without_spin_orbit_coupling_eV": 0.04, "spin_orbit_coupling_included": true, "bare_ionisation_energy_eV": 5.95, "bare_electron_affinity_eV": 5.27}, "film": {"formula": "Cu2ZnGeTe4", "space_group": "I-4", "lattice_lengths_A": [5.994, 5.994, 11.93], "face": "(001)", "cells_in_the_ending": 2, "outer_planes_before_relaxing": "CuGe, Te₄ at 1.5 Å, Cu₂Zn₂ at 3.0 Å", "on_the_relaxed_bare_face": "each element's outermost atom lies at a depth of 0.0 Å for Ge, 0.4 Å for Te, 0.9 Å for Cu and 1.9 Å for Zn", "note": "The lattice lengths are the unstrained crystal's, and the bare levels the strained film's.", "hse06_gap_eV": 0.33, "r2scan_rvv10_gap_without_spin_orbit_coupling_eV": 0.04, "spin_orbit_coupling_included": true, "bare_ionisation_energy_eV": null, "bare_electron_affinity_eV": null}, "fit": "2 cells of Cu₂ZnGeTe₄(001) on 2 of InN(11-20), with [110] along [1-101], in 70.2 Å² and 168 atoms; the film is strained by +2.3% and −4.5% in the plane and +1.5% along its normal", "values": {"valence_offset_eV": 0.78, "conduction_offset_eV": 0.42, "work_of_separation_J_per_m2": 1.34, "shortest_distance_across_A": 1.85, "interface_dipole_eV": 0.12, "alignment": "a broken gap (type III), with the lower conduction edge in InN and the higher valence edge in Cu₂ZnGeTe₄"}, "standard_errors": {"valence_offset_eV": 0.2, "conduction_offset_eV": 0.2, "interface_dipole_eV": 0.2}, "definitions": {"valence_offset_eV": "The film's valence edge less the substrate's.", "conduction_offset_eV": "The film's conduction edge less the substrate's.", "work_of_separation_J_per_m2": "The energy to part the interface into two relaxed slabs, with the film still strained.", "shortest_distance_across_A": "The shortest distance between an atom of the substrate and one of the film.", "interface_dipole_eV": "How far joining raises the film's levels against the substrate's, from where a common vacuum level puts them.", "standard_errors": "Rough allowances for tied endings, a field in a slab, charge in r²SCAN's bands or a semimetal's gap on the k-mesh. They aren't statistical, and leave out the method's own error."}, "search": ["the learned potential PET-MAD, with D3's dispersion, relaxed 32 placings, and has a work of separation of 1.32 J/m² for this one", "InN ends, before relaxing and in one cell of its face, in In₂N₂, In₂N₂ at 1.8 Å", "Cu₂ZnGeTe₄(001) is made neutral by a partly filled outer plane, and ends, before relaxing and in 2 cells of its face, in CuGe, Te₄ at 1.5 Å, Cu₂Zn₂ at 3.0 Å"], "other_endings": [], "bonding": "shortest distance across 1.85 Å (Ge–N, the film's atom first); contacts within 1.17 times their covalent radii and 0.7 Å of both atoms' shortest: Ge–N 1.4 per nm² at 1.85 Å, Cu–N 1.4 per nm² at 1.90 Å, Te–In 5.7 per nm² at 2.82–2.91 Å", "structure": {"cell_A": [[5.723, 6.132, 0.0], [-5.723, 6.132, 0.0], [0.0, 0.0, 60.48]], "symbols": "In In N N In In N N In In N N In In N N In In N N In In N N In In N N In In N N In In N N In In N N In In N N In In N N In In N N In In N N In In N N In In N N In In N N In In N N In In N N In In N N In In N N In In N N In In N N In In N N In In N N In In N N Cu Ge Te Te Te Te Cu Zn Cu Zn Te Te Te Te Cu Ge Cu Ge Te Te Te Te Cu Zn Cu Zn Te Te Te Te Cu Ge Cu Ge Te Te Te Te Cu Zn Cu Zn Te Te Te Te Cu Ge Cu Ge Te Te Te Te Cu Zn Cu Zn Te Te Te Te Cu Ge", "substrate_atoms": 104, "positions_from_the_learned_potential_A": [[-0.12, 3.88, 7.89], [-2.99, 8.38, 7.88], [3.57, 4.13, 7.64], [0.71, 2.0, 7.63], [0.01, 0.99, 9.39], [2.87, 5.14, 9.39], [-2.15, 7.16, 9.43], [0.71, 5.1, 9.43], [0.0, 4.08, 11.23], [-2.86, 8.19, 11.22], [3.56, 4.1, 11.19], [0.7, 2.03, 11.19], [0.01, 1.02, 12.97], [2.87, 5.11, 12.97], [-2.16, 7.15, 12.97], [0.7, 5.11, 12.97], [0.01, 4.09, 14.74], [-2.85, 8.18, 14.74], [3.57, 4.09, 14.74], [0.7, 2.04, 14.74], [0.01, 1.02, 16.51], [2.87, 5.11, 16.51], [-2.16, 7.15, 16.51], [0.7, 5.11, 16.51], [0.01, 4.09, 18.28], [-2.85, 8.18, 18.28], [3.57, 4.09, 18.28], [0.7, 2.04, 18.28], [0.01, 1.02, 20.05], [2.87, 5.11, 20.05], [-2.16, 7.15, 20.05], [0.7, 5.11, 20.05], [0.01, 4.09, 21.82], [-2.85, 8.18, 21.82], [3.57, 4.09, 21.82], [0.7, 2.04, 21.82], [0.01, 1.02, 23.59], [2.87, 5.11, 23.59], [-2.16, 7.15, 23.59], [0.7, 5.11, 23.59], [0.01, 4.09, 25.35], [-2.86, 8.19, 25.35], [3.56, 4.1, 25.39], [0.7, 2.05, 25.35], [0.0, 1.03, 27.12], [2.87, 5.15, 27.16], [-2.14, 7.18, 27.11], [0.72, 5.07, 27.15], [-0.1, 3.98, 28.83], [-2.83, 8.15, 28.88], [3.64, 4.14, 28.98], [0.76, 2.0, 28.89], [-0.12, 10.01, 7.89], [2.74, 8.38, 7.88], [-2.15, 4.13, 7.64], [0.71, 8.13, 7.63], [0.01, 7.13, 9.39], [-2.85, 5.14, 9.39], [3.57, 7.16, 9.43], [0.71, 11.23, 9.43], [0.0, 10.21, 11.23], [2.87, 8.19, 11.22], [-2.17, 4.1, 11.19], [0.7, 8.16, 11.19], [0.01, 7.15, 12.97], [-2.85, 5.11, 12.97], [3.57, 7.15, 12.97], [0.7, 11.24, 12.97], [0.01, 10.22, 14.74], [2.87, 8.18, 14.74], [-2.16, 4.09, 14.74], [0.7, 8.18, 14.74], [0.01, 7.15, 16.51], [-2.85, 5.11, 16.51], [3.57, 7.15, 16.51], [0.7, 11.24, 16.51], [0.01, 10.22, 18.28], [2.87, 8.18, 18.28], [-2.16, 4.09, 18.28], [0.7, 8.18, 18.28], [0.01, 7.15, 20.05], [-2.85, 5.11, 20.05], [3.57, 7.15, 20.05], [0.7, 11.24, 20.05], [0.01, 10.22, 21.82], [2.87, 8.18, 21.82], [-2.16, 4.09, 21.82], [0.7, 8.18, 21.82], [0.01, 7.15, 23.59], [-2.85, 5.11, 23.59], [3.57, 7.15, 23.59], [0.7, 11.24, 23.59], [0.01, 10.2, 25.33], [2.87, 8.18, 25.36], [-2.15, 4.09, 25.33], [0.71, 8.16, 25.34], [0.03, 7.12, 27.14], [-2.83, 5.13, 27.12], [3.57, 7.16, 27.15], [0.72, 11.28, 27.05], [0.11, 10.14, 28.72], [2.76, 8.3, 28.84], [-2.16, 4.1, 28.82], [0.68, 8.15, 28.83], [-0.23, 5.63, 51.69], [3.15, 7.97, 52.85], [1.3, 2.16, 52.56], [-2.36, 4.58, 52.58], [0.49, 7.85, 52.71], [3.11, 4.36, 52.53], [-3.53, 6.38, 51.07], [-0.54, 3.19, 51.01], [2.15, 6.36, 51.11], [-0.76, 9.46, 50.96], [0.87, 4.85, 49.42], [3.55, 7.87, 49.52], [0.83, 10.96, 49.53], [-2.18, 7.82, 49.44], [2.18, 3.24, 47.94], [5.04, 6.31, 47.95], [2.18, 9.38, 47.94], [-0.69, 6.31, 47.95], [-2.12, 4.73, 46.42], [0.74, 1.76, 46.42], [3.6, 4.73, 46.42], [0.74, 7.9, 46.42], [-0.69, 3.25, 44.93], [-3.55, 6.32, 44.91], [-0.69, 9.38, 44.93], [2.17, 6.32, 44.91], [-2.04, 7.85, 43.42], [0.67, 10.9, 43.42], [3.69, 7.85, 43.42], [0.67, 4.77, 43.42], [-0.69, 6.31, 41.89], [2.17, 9.37, 41.89], [5.04, 6.31, 41.89], [2.17, 3.24, 41.89], [0.74, 1.66, 40.37], [-2.12, 4.83, 40.37], [0.74, 7.79, 40.37], [3.6, 4.83, 40.37], [-3.55, 6.32, 38.87], [-0.69, 3.25, 38.85], [2.18, 6.32, 38.87], [-0.69, 9.38, 38.85], [0.82, 4.78, 37.37], [3.53, 7.84, 37.36], [0.82, 10.92, 37.37], [-2.19, 7.84, 37.36], [2.18, 3.24, 35.83], [5.04, 6.31, 35.84], [2.18, 9.38, 35.83], [-0.69, 6.31, 35.84], [-2.08, 4.66, 34.3], [0.8, 1.73, 34.35], [3.5, 4.8, 34.34], [0.54, 8.13, 34.33], [-0.62, 3.13, 32.79], [-3.42, 6.4, 32.81], [-0.92, 9.63, 32.5], [2.02, 6.56, 32.97], [-1.65, 7.48, 31.32], [1.12, 10.72, 31.35], [3.85, 7.44, 31.32], [0.83, 4.75, 31.44], [0.51, 0.68, 30.26], [3.46, 4.59, 30.78]], "relaxed_positions_A": [[-0.12, 3.88, 7.89], [-2.99, 8.38, 7.88], [3.57, 4.13, 7.64], [0.71, 2.0, 7.63], [0.01, 0.99, 9.39], [2.87, 5.14, 9.39], [-2.15, 7.16, 9.43], [0.71, 5.1, 9.43], [0.0, 4.08, 11.23], [-2.86, 8.19, 11.22], [3.56, 4.1, 11.19], [0.7, 2.03, 11.19], [0.01, 1.02, 12.97], [2.87, 5.11, 12.97], [-2.16, 7.15, 12.97], [0.7, 5.11, 12.97], [0.01, 4.09, 14.74], [-2.85, 8.18, 14.74], [3.57, 4.09, 14.74], [0.7, 2.04, 14.74], [0.01, 1.02, 16.51], [2.87, 5.11, 16.51], [-2.16, 7.15, 16.51], [0.7, 5.11, 16.51], [0.01, 4.09, 18.28], [-2.85, 8.18, 18.28], [3.57, 4.09, 18.28], [0.7, 2.04, 18.28], [0.01, 1.02, 20.05], [2.87, 5.11, 20.05], [-2.16, 7.15, 20.05], [0.7, 5.11, 20.05], [0.01, 4.09, 21.82], [-2.85, 8.18, 21.82], [3.57, 4.09, 21.82], [0.7, 2.04, 21.82], [0.01, 1.02, 23.59], [2.87, 5.11, 23.59], [-2.16, 7.15, 23.59], [0.7, 5.11, 23.59], [0.01, 4.08, 25.35], [-2.86, 8.19, 25.34], [3.56, 4.1, 25.39], [0.7, 2.05, 25.35], [0.01, 1.03, 27.12], [2.87, 5.15, 27.15], [-2.14, 7.17, 27.11], [0.73, 5.07, 27.15], [-0.1, 3.97, 28.8], [-2.81, 8.15, 28.87], [3.64, 4.14, 28.99], [0.78, 2.01, 28.88], [-0.12, 10.01, 7.89], [2.74, 8.38, 7.88], [-2.15, 4.13, 7.64], [0.71, 8.13, 7.63], [0.01, 7.13, 9.39], [-2.85, 5.14, 9.39], [3.57, 7.16, 9.43], [0.71, 11.23, 9.43], [0.0, 10.21, 11.23], [2.87, 8.19, 11.22], [-2.17, 4.1, 11.19], [0.7, 8.16, 11.19], [0.01, 7.15, 12.97], [-2.85, 5.11, 12.97], [3.57, 7.15, 12.97], [0.7, 11.24, 12.97], [0.01, 10.22, 14.74], [2.87, 8.18, 14.74], [-2.16, 4.09, 14.74], [0.7, 8.18, 14.74], [0.01, 7.15, 16.51], [-2.85, 5.11, 16.51], [3.57, 7.15, 16.51], [0.7, 11.24, 16.51], [0.01, 10.22, 18.28], [2.87, 8.18, 18.28], [-2.16, 4.09, 18.28], [0.7, 8.18, 18.28], [0.01, 7.15, 20.05], [-2.85, 5.11, 20.05], [3.57, 7.15, 20.05], [0.7, 11.24, 20.05], [0.01, 10.22, 21.82], [2.87, 8.18, 21.82], [-2.16, 4.09, 21.82], [0.7, 8.18, 21.82], [0.01, 7.15, 23.59], [-2.85, 5.11, 23.59], [3.57, 7.15, 23.59], [0.7, 11.24, 23.59], [0.01, 10.2, 25.33], [2.88, 8.18, 25.36], [-2.15, 4.09, 25.34], [0.71, 8.16, 25.34], [0.03, 7.12, 27.13], [-2.83, 5.13, 27.12], [3.57, 7.16, 27.15], [0.72, 11.28, 27.05], [0.11, 10.14, 28.73], [2.76, 8.28, 28.83], [-2.16, 4.1, 28.82], [0.67, 8.15, 28.84], [-0.25, 5.64, 51.75], [3.13, 7.99, 52.91], [1.28, 2.18, 52.61], [-2.38, 4.6, 52.64], [0.47, 7.87, 52.77], [3.09, 4.38, 52.59], [-3.55, 6.4, 51.12], [-0.56, 3.21, 51.07], [2.14, 6.38, 51.17], [-0.78, 9.48, 51.02], [0.85, 4.87, 49.48], [3.53, 7.89, 49.58], [0.81, 10.98, 49.59], [-2.2, 7.84, 49.5], [2.16, 3.26, 48.0], [5.02, 6.33, 48.01], [2.16, 9.4, 48.0], [-0.71, 6.33, 48.01], [-2.14, 4.75, 46.48], [0.72, 1.78, 46.48], [3.58, 4.75, 46.48], [0.72, 7.92, 46.48], [-0.71, 3.27, 44.99], [-3.57, 6.34, 44.97], [-0.71, 9.4, 44.99], [2.15, 6.34, 44.97], [-2.06, 7.87, 43.48], [0.65, 10.92, 43.48], [3.67, 7.87, 43.48], [0.65, 4.79, 43.48], [-0.71, 6.33, 41.94], [2.15, 9.39, 41.95], [5.02, 6.33, 41.94], [2.15, 3.26, 41.95], [0.72, 1.68, 40.42], [-2.14, 4.85, 40.42], [0.72, 7.81, 40.42], [3.58, 4.85, 40.42], [-3.57, 6.34, 38.93], [-0.71, 3.27, 38.91], [2.16, 6.34, 38.93], [-0.71, 9.4, 38.91], [0.8, 4.8, 37.42], [3.52, 7.86, 37.42], [0.8, 10.94, 37.42], [-2.21, 7.86, 37.42], [2.16, 3.26, 35.89], [5.02, 6.33, 35.9], [2.16, 9.4, 35.89], [-0.71, 6.33, 35.9], [-2.09, 4.65, 34.35], [0.8, 1.75, 34.4], [3.48, 4.8, 34.39], [0.54, 8.16, 34.37], [-0.6, 3.13, 32.81], [-3.44, 6.39, 32.85], [-0.94, 9.61, 32.52], [2.01, 6.57, 33.02], [-1.65, 7.44, 31.34], [1.08, 10.74, 31.37], [3.83, 7.4, 31.33], [0.8, 4.78, 31.46], [0.5, 0.71, 30.24], [3.44, 4.59, 30.78]], "largest_force_eV_per_A": 0.033}, "notes_on_the_results": {"warnings": ["r²SCAN all but closes InN's gap, so its edges are less sure.", "Alone, the slab of Cu₂ZnGeTe₄ has states deep in its gap, as a face that isn't fully reconstructed does. Its bare levels, the dipole and the work may therefore be far from a real surface's, and so may the line-up where the crystals hardly bond.", "Spin–orbit coupling may close or invert Cu₂ZnGeTe₄'s gap, so its edges may be out by a few tenths of an eV.", "r²SCAN all but closes Cu₂ZnGeTe₄'s gap, so its edges are less sure.", "In r²SCAN's narrower gaps the two crystals' bands overlap, so charge that passes between them may make the offsets too small.", "The joined cell has rearranged, moving an atom of Ge in Cu₂ZnGeTe₄ by 2.1 Å, and another search could end elsewhere.", "Alone, the slab of Cu₂ZnGeTe₄ has rearranged, moving an atom of Cu by 2.1 Å. Its bare levels are that slab's, and the work is measured against it.", "The comparison with measurements had no search of the whole zone, and took every spin–orbit shift from r²SCAN, so it doesn't test how the edges of InN and Cu₂ZnGeTe₄ are found here."], "why_null": "Values of bare_ionisation_energy_eV and bare_electron_affinity_eV that aren't known to be sound are left out."}, "run_times": ["structure search with the learned potential PET-MAD and D3 (168 atoms): 350 s on 16 vCPUs (AMD EPYC).", "r²SCAN+rVV10 potentials and edges of a bulk crystal in our DFT code, 2 runs (4 to 8 atoms): 4 to 10 s each on 16 vCPUs (AMD EPYC).", "HSE06 band edges of a bulk crystal in our DFT code, 2 runs (4 to 8 atoms): 6 to 16 s each on 16 vCPUs (AMD EPYC).", "r²SCAN+rVV10 relaxation of a slab in our DFT code, 3 runs (64 to 168 atoms): 58 to 392 s each on 16 vCPUs (AMD EPYC, Intel Xeon).", "r²SCAN+rVV10 single point of a slab in our DFT code (168 atoms): 392 s on 60 vCPUs (Intel Xeon).", "r²SCAN+rVV10 single point of a slab in our DFT code, 2 runs (64 to 104 atoms): 73 to 259 s each on 16 vCPUs (AMD EPYC, Intel Xeon).", "HSE06 band edges of InN, at listed points and over the zone, in our DFT code (4 atoms): 10 s on 16 vCPUs (AMD EPYC).", "HSE06 band edges of InN over the zone, without and with spin–orbit coupling, each started from r²SCAN, in our DFT code (4 atoms): 100 s on 16 vCPUs (Intel Xeon).", "HSE06 band edges of Cu₂ZnGeTe₄, at listed points and over the zone, in our DFT code (8 atoms): 28 s on 16 vCPUs (Intel Xeon).", "HSE06 band edges of Cu₂ZnGeTe₄ over the zone, without and with spin–orbit coupling, each started from r²SCAN, in our DFT code (8 atoms): 284 s on 16 vCPUs (Intel Xeon)."]}